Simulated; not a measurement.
{"material": "P4₂/mcm AgTaF₆(110) on Pm-3m SrTiO₃(110)", "family": "junctions of semiconductors and insulators", "design": {"substrate": "SrTiO3", "film": "AgTaF6", "fit": 1}, "method": "One abrupt interface between two stoichiometric slabs in vacuum, at 0 K, with the film strained to the substrate. Indices are on the axes of each space group's standard setting. Each crystal was relaxed beforehand in r²SCAN+rVV10 in VASP. The learned potential PET-MAD ranked its faces and endings, and with D3 chose the arrangement, and but for magnetic metals and some other magnets set the film's thinning and inner displacements and each slab's far face, which DFT holds as they are. r²SCAN+rVV10 in our DFT code (PAW, 480 eV, dipole correction) relaxed up to 6 Å on each side of the interface, and the same atoms of each slab alone, for up to three pairs of endings. The values are those of the pair with the highest work of separation less the cost of its two cuts, which is the potential's less what the bare slabs gain in DFT. Band edges are those of the unstrained bulk crystals in HSE06, plus any spin–orbit shift from r²SCAN in VASP, lined up by the atoms' potentials in each slab's middle, and followed to the interface along any field there.", "check_against_measurements": {"summary": "The valence offsets were compared with published measurements on 103 pairs, whatever face was measured, and the conduction offsets on 40, many of them derived from measured gaps. They were 0.91 and 0.93 eV off (root mean square). Half of the valence offsets were within 0.38 eV, but 19 missed by over 1 eV, and the worst by 3.9 eV. Sorted afterwards, those with a face that is said to be made neutral by a partly filled plane, or with a warning of a field, did no better than predicting no change, and those with a gap of over 6 eV were about 1.2 eV off. The work and the dipole are unchecked. About a fifth of the library was added after this comparison: most of its magnets, ordered alloys and semimetals, every crystal of over 24 atoms, and those with Pr, Nd or a noble gas.", "properties": {"valence offset": {"bar": "missed, with a mean error in a change of 0.92 eV, against a bar of 0.35 and 1.76 for predicting no change", "least_change_taken_as_resolved": "0.95 eV"}, "conduction offset": {"bar": "missed, with a mean error in a change of 0.70 eV, against a bar of 0.35 and 1.42 for predicting no change", "least_change_taken_as_resolved": "0.95 eV"}}}, "warnings": ["Nothing tests how far the two crystals would react in time, or whether this interface could be grown. Other faces, endings or oxygen contents can give very different values."], "caution": "Some of these results are doubtful; see the notes after them.", "substrate": {"formula": "SrTiO3", "space_group": "Pm-3m", "lattice_lengths_A": [3.902, 3.902, 3.902], "face": "(110)", "cells_in_the_ending": 1, "outer_planes_before_relaxing": "O, SrTiO at 1.4 Å, O₂ at 2.8 Å (the cut goes through a plane of O₂, and leaves it partly filled, with O)", "on_the_relaxed_bare_face": "each element's outermost atom lies at a depth of 0.0 Å for O, 1.0 Å for Ti and 1.0 Å for Sr", "hse06_gap_eV": 3.34, "r2scan_rvv10_gap_without_spin_orbit_coupling_eV": 2.27, "spin_orbit_coupling_included": true, "bare_ionisation_energy_eV": 7.16, "bare_electron_affinity_eV": 3.83}, "film": {"formula": "AgTaF6", "space_group": "P4_2/mcm", "lattice_lengths_A": [4.951, 4.951, 9.277], "face": "(110)", "cells_in_the_ending": 1, "outer_planes_before_relaxing": "F, F₂ at 0.6 Å, Ag₂Ta₂F₆ at 1.9 Å (the cut goes through a plane of F₃, and leaves it partly filled, with F)", "on_the_relaxed_bare_face": "each element's outermost atom lies at a depth of 0.0 Å for F, 1.8 Å for Ta and 2.1 Å for Ag", "note": "The lattice lengths are the unstrained crystal's, and the bare levels the strained film's.", "hse06_gap_eV": 5.2, "r2scan_rvv10_gap_without_spin_orbit_coupling_eV": 3.81, "spin_orbit_coupling_included": true, "bare_ionisation_energy_eV": 8.67, "bare_electron_affinity_eV": 3.47}, "fit": "1 cell of AgTaF₆(110) on 3 of SrTiO₃(110), with [1-10] along [1-11], in 64.6 Å² and 201 atoms; the film is strained by +3.0% and −3.5% in the plane and +0.9% along its normal", "values": {"valence_offset_eV": -0.44, "conduction_offset_eV": 1.42, "work_of_separation_J_per_m2": 1.32, "shortest_distance_across_A": 1.86, "interface_dipole_eV": 1.06, "alignment": "straddling (type I), with the lower conduction edge in SrTiO₃ and the higher valence edge in SrTiO₃"}, "standard_errors": {}, "definitions": {"valence_offset_eV": "The film's valence edge less the substrate's.", "conduction_offset_eV": "The film's conduction edge less the substrate's.", "work_of_separation_J_per_m2": "The energy to part the interface into two relaxed slabs, with the film still strained.", "shortest_distance_across_A": "The shortest distance between an atom of the substrate and one of the film.", "interface_dipole_eV": "How far joining raises the film's levels against the substrate's, from where a common vacuum level puts them."}, "search": ["the learned potential PET-MAD, with D3's dispersion, relaxed 32 placings, and has a work of separation of 1.35 J/m² for this one", "SrTiO₃ ends, before relaxing and in one cell of its face, in O, SrTiO at 1.4 Å, O₂ at 2.8 Å (the cut goes through a plane of O₂, and leaves it partly filled, with O)", "AgTaF₆ ends, before relaxing and in one cell of its face, in F, F₂ at 0.6 Å, Ag₂Ta₂F₆ at 1.9 Å (the cut goes through a plane of F₃, and leaves it partly filled, with F)"], "other_endings": [], "bonding": "shortest distance across 1.86 Å (Ta–O, the film's atom first); contacts within 1.17 times their covalent radii and 0.7 Å of both atoms' shortest: Ta–O 1.5 per nm² at 1.86 Å, F–Ti 3.1 per nm² at 1.97–2.17 Å, Ag–O 3.1 per nm² at 2.20–2.33 Å, F–Sr 10.8 per nm² at 2.45–2.76 Å", "structure": {"cell_A": [[3.902, 5.518, 0.0], [-7.804, 5.518, 0.0], [0.0, 0.0, 53.76]], "symbols": "O Sr Ti O O O Sr Ti O O O Sr Ti O O O Sr Ti O O O Sr Ti O O O Sr Ti O O O Sr Ti O O O Sr Ti O O O Sr Ti O O O Sr Ti O O O Sr Ti O O O Sr Ti O O O Sr Ti O O O Sr Ti O O O Sr Ti O O O Sr Ti O O O Sr Ti O O O Sr Ti O O O Sr Ti O O O Sr Ti O O O Sr Ti O O F F F Ag Ag Ta Ta F F F F F F F F F F F F Ag Ag Ta Ta F F F F F F F F F F F F Ag Ag Ta Ta F F F F F F F F F F F F Ag Ag Ta Ta F F F F F F F F F F F F Ag Ag Ta Ta F F F F F F F F F F F F Ag Ag Ta Ta F F F F F F F F F", "substrate_atoms": 105, "positions_from_the_learned_potential_A": [[-5.85, 4.44, 6.59], [-3.9, 5.59, 7.67], [-1.95, 8.55, 7.62], [-3.9, 8.12, 7.5], [-1.95, 6.72, 8.91], [-1.95, 9.48, 9.17], [-3.9, 8.31, 10.44], [-1.95, 5.58, 10.4], [-3.9, 5.5, 10.4], [-5.85, 4.14, 11.79], [-1.95, 6.9, 11.79], [-3.9, 5.52, 13.17], [-1.95, 8.28, 13.17], [-3.9, 8.28, 13.17], [-1.95, 6.9, 14.55], [-5.85, 4.14, 14.55], [-3.9, 8.28, 15.93], [-1.95, 5.52, 15.93], [-3.9, 5.52, 15.93], [-5.85, 4.14, 17.31], [-1.95, 6.9, 17.31], [-3.9, 5.52, 18.69], [-1.95, 8.28, 18.69], [-3.9, 8.28, 18.69], [-1.94, 6.93, 20.15], [-5.83, 4.16, 19.99], [-3.92, 8.3, 21.39], [-1.96, 5.54, 21.49], [-3.89, 5.51, 21.46], [-1.93, 9.47, 22.65], [-1.91, 6.62, 23.06], [-3.99, 5.46, 24.12], [-2.01, 8.38, 24.08], [-3.9, 8.11, 24.02], [-1.98, 9.58, 25.39], [1.95, 4.44, 6.59], [0.0, 0.07, 7.67], [1.95, 3.03, 7.62], [0.0, 2.6, 7.5], [-5.85, 6.72, 8.91], [1.95, 3.96, 9.17], [0.0, 2.79, 10.44], [-5.85, 5.58, 10.4], [-3.9, 11.02, 10.4], [1.95, 4.14, 11.79], [-5.85, 6.9, 11.79], [0.0, 0.0, 13.17], [1.95, 2.76, 13.17], [0.0, 2.76, 13.17], [-5.85, 6.9, 14.55], [1.95, 4.14, 14.55], [0.0, 2.76, 15.93], [-5.85, 5.52, 15.93], [0.0, 0.0, 15.93], [1.95, 4.14, 17.31], [-5.85, 6.9, 17.31], [0.0, 0.0, 18.69], [1.95, 2.76, 18.69], [0.0, 2.76, 18.69], [-5.84, 6.93, 20.11], [1.94, 4.16, 19.99], [-0.02, 2.76, 21.45], [-5.9, 5.56, 21.44], [-3.9, 10.98, 21.36], [1.96, 3.99, 22.65], [-5.92, 6.67, 22.92], [-0.01, 0.06, 24.41], [1.96, 2.92, 24.16], [0.01, 2.71, 24.12], [2.02, 4.22, 25.33], [-1.95, 4.44, 6.59], [0.0, 5.59, 7.67], [-1.95, 3.03, 7.62], [0.0, 8.12, 7.5], [1.95, 6.72, 8.91], [-1.95, 3.96, 9.17], [-3.9, 2.79, 10.44], [1.95, 5.58, 10.4], [0.0, 5.5, 10.4], [-1.95, 4.14, 11.79], [-1.95, 1.38, 11.79], [0.0, 5.52, 13.17], [-1.95, 2.76, 13.17], [-3.9, 2.76, 13.17], [-1.95, 1.38, 14.55], [-1.95, 4.14, 14.55], [-3.9, 2.76, 15.93], [1.95, 5.52, 15.93], [0.0, 5.52, 15.93], [-1.95, 4.14, 17.31], [-1.95, 1.38, 17.31], [0.0, 5.52, 18.69], [-1.95, 2.76, 18.69], [-3.9, 2.76, 18.69], [-1.96, 1.39, 20.09], [-1.95, 4.14, 20.05], [-3.88, 2.76, 21.4], [1.94, 5.51, 21.42], [0.01, 5.49, 21.45], [-1.97, 3.98, 22.76], [2.0, 6.75, 22.89], [0.07, 5.53, 24.3], [-1.97, 2.74, 24.13], [0.02, 8.16, 24.13], [-1.91, 4.19, 25.56], [-4.36, 10.15, 47.17], [-1.55, 8.17, 46.62], [0.65, 6.6, 46.61], [-4.23, 5.93, 45.09], [-0.57, 3.36, 45.1], [-4.35, 10.16, 45.3], [-0.45, 7.4, 45.32], [-1.57, 5.82, 45.26], [-3.22, 3.45, 45.27], [1.57, 4.28, 45.26], [-6.36, 4.99, 45.3], [-0.74, 1.02, 45.29], [-4.05, 8.26, 45.27], [0.63, 6.63, 43.91], [-1.53, 8.17, 43.92], [-6.29, 7.38, 43.5], [-4.33, 10.17, 43.39], [-3.49, 5.41, 42.94], [-1.31, 3.85, 42.93], [-2.28, 8.7, 41.71], [1.4, 6.1, 41.7], [-6.29, 7.4, 41.59], [-2.39, 4.64, 41.58], [-3.49, 3.08, 41.59], [-1.29, 6.2, 41.62], [-0.37, 1.57, 41.59], [-4.41, 7.71, 41.6], [1.18, 3.75, 41.62], [-5.95, 5.52, 41.58], [-1.29, 3.87, 40.24], [-3.48, 5.42, 40.24], [-4.34, 10.16, 39.97], [-6.28, 7.41, 39.68], [-1.54, 8.17, 39.42], [0.66, 6.63, 39.41], [-4.28, 5.98, 38.06], [-0.5, 3.32, 38.06], [-4.34, 10.16, 38.06], [-0.44, 7.4, 38.06], [-1.57, 5.86, 38.06], [-3.21, 3.42, 38.06], [1.58, 4.35, 38.06], [-6.36, 4.94, 38.06], [-0.76, 1.0, 38.07], [-4.02, 8.29, 38.06], [0.66, 6.63, 36.7], [-1.53, 8.18, 36.71], [-6.29, 7.4, 36.43], [-4.33, 10.17, 36.15], [-3.49, 5.41, 35.88], [-1.3, 3.87, 35.88], [-2.33, 8.74, 34.53], [1.45, 6.07, 34.52], [-6.29, 7.4, 34.52], [-2.39, 4.64, 34.53], [-3.52, 3.1, 34.52], [-1.26, 6.18, 34.53], [-0.37, 1.59, 34.52], [-4.41, 7.7, 34.53], [1.2, 3.76, 34.53], [-5.98, 5.53, 34.52], [-1.29, 3.87, 33.17], [-3.48, 5.42, 33.17], [-4.34, 10.16, 32.9], [-6.28, 7.41, 32.62], [-1.54, 8.17, 32.35], [0.66, 6.63, 32.35], [-4.14, 5.86, 30.8], [-0.65, 3.39, 30.93], [-4.4, 10.19, 31.03], [-0.43, 7.39, 30.99], [-1.56, 5.85, 31.04], [-3.21, 3.43, 30.96], [1.53, 4.32, 31.04], [-6.43, 5.01, 30.9], [-0.86, 1.03, 31.11], [-4.09, 8.32, 30.83], [0.58, 6.59, 29.6], [-1.51, 8.25, 29.66], [0.97, 1.95, 29.36], [3.25, 4.85, 29.12], [-2.79, 6.13, 28.66], [-0.97, 4.21, 28.56], [-2.1, 8.67, 27.39], [1.66, 5.23, 27.42], [-6.26, 7.07, 27.63], [-2.14, 4.95, 27.25], [-3.46, 3.67, 27.71], [-0.59, 6.12, 26.81], [0.21, 0.33, 26.97], [-4.71, 8.11, 27.72], [0.38, 2.89, 27.01], [-5.39, 5.53, 28.28], [1.96, 6.89, 25.54], [-3.14, 6.34, 26.25], [-5.75, 6.88, 25.68]], "relaxed_positions_A": [[-5.85, 4.44, 6.59], [-3.9, 5.59, 7.67], [-1.95, 8.55, 7.62], [-3.9, 8.12, 7.5], [-1.95, 6.72, 8.91], [-1.95, 9.48, 9.17], [-3.9, 8.31, 10.44], [-1.95, 5.58, 10.4], [-3.9, 5.5, 10.4], [-5.85, 4.14, 11.79], [-1.95, 6.9, 11.79], [-3.9, 5.52, 13.17], [-1.95, 8.28, 13.17], [-3.9, 8.28, 13.17], [-1.95, 6.9, 14.55], [-5.85, 4.14, 14.55], [-3.9, 8.28, 15.93], [-1.95, 5.52, 15.93], [-3.9, 5.52, 15.93], [-5.85, 4.14, 17.31], [-1.95, 6.9, 17.31], [-3.9, 5.52, 18.69], [-1.95, 8.28, 18.69], [-3.9, 8.28, 18.69], [-1.95, 6.93, 20.15], [-5.84, 4.16, 20.0], [-3.91, 8.29, 21.39], [-1.94, 5.53, 21.49], [-3.9, 5.51, 21.45], [-1.92, 9.47, 22.65], [-1.92, 6.61, 23.06], [-3.98, 5.45, 24.12], [-1.98, 8.37, 24.08], [-3.9, 8.13, 24.02], [-1.97, 9.59, 25.39], [1.95, 4.44, 6.59], [0.0, 0.07, 7.67], [1.95, 3.03, 7.62], [0.0, 2.6, 7.5], [-5.85, 6.72, 8.91], [1.95, 3.96, 9.17], [0.0, 2.79, 10.44], [-5.85, 5.58, 10.4], [-3.9, 11.02, 10.4], [1.95, 4.14, 11.79], [-5.85, 6.9, 11.79], [0.0, 0.0, 13.17], [1.95, 2.76, 13.17], [0.0, 2.76, 13.17], [-5.85, 6.9, 14.55], [1.95, 4.14, 14.55], [0.0, 2.76, 15.93], [-5.85, 5.52, 15.93], [0.0, 0.0, 15.93], [1.95, 4.14, 17.31], [-5.85, 6.9, 17.31], [0.0, 0.0, 18.69], [1.95, 2.76, 18.69], [0.0, 2.76, 18.69], [-5.85, 6.93, 20.11], [1.93, 4.16, 20.0], [-0.01, 2.75, 21.45], [-5.87, 5.56, 21.44], [-3.91, 10.98, 21.38], [1.95, 3.99, 22.66], [-5.92, 6.67, 22.93], [-0.0, 0.03, 24.41], [1.98, 2.9, 24.16], [-0.0, 2.7, 24.13], [2.0, 4.2, 25.35], [-1.95, 4.44, 6.59], [0.0, 5.59, 7.67], [-1.95, 3.03, 7.62], [0.0, 8.12, 7.5], [1.95, 6.72, 8.91], [-1.95, 3.96, 9.17], [-3.9, 2.79, 10.44], [1.95, 5.58, 10.4], [0.0, 5.5, 10.4], [-1.95, 4.14, 11.79], [-1.95, 1.38, 11.79], [0.0, 5.52, 13.17], [-1.95, 2.76, 13.17], [-3.9, 2.76, 13.17], [-1.95, 1.38, 14.55], [-1.95, 4.14, 14.55], [-3.9, 2.76, 15.93], [1.95, 5.52, 15.93], [0.0, 5.52, 15.93], [-1.95, 4.14, 17.31], [-1.95, 1.38, 17.31], [0.0, 5.52, 18.69], [-1.95, 2.76, 18.69], [-3.9, 2.76, 18.69], [-1.96, 1.39, 20.09], [-1.95, 4.14, 20.06], [-3.88, 2.76, 21.4], [1.96, 5.51, 21.42], [0.0, 5.49, 21.45], [-1.98, 3.98, 22.77], [1.98, 6.75, 22.89], [0.07, 5.52, 24.3], [-1.95, 2.73, 24.14], [0.01, 8.16, 24.14], [-1.91, 4.19, 25.58], [-4.35, 10.15, 47.15], [-1.53, 8.17, 46.6], [0.66, 6.6, 46.59], [-4.21, 5.93, 45.07], [-0.56, 3.35, 45.08], [-4.33, 10.15, 45.28], [-0.43, 7.39, 45.3], [-1.56, 5.82, 45.24], [-3.21, 3.44, 45.25], [1.59, 4.28, 45.24], [-6.35, 4.99, 45.28], [-0.73, 1.02, 45.27], [-4.04, 8.26, 45.25], [0.64, 6.62, 43.89], [-1.52, 8.17, 43.91], [-6.27, 7.37, 43.48], [-4.32, 10.16, 43.37], [-3.47, 5.4, 42.92], [-1.29, 3.85, 42.91], [-2.26, 8.69, 41.69], [1.41, 6.1, 41.68], [-6.27, 7.39, 41.57], [-2.38, 4.64, 41.56], [-3.48, 3.08, 41.57], [-1.27, 6.19, 41.6], [-0.35, 1.57, 41.57], [-4.39, 7.7, 41.59], [1.19, 3.75, 41.6], [-5.94, 5.51, 41.56], [-1.28, 3.87, 40.22], [-3.47, 5.41, 40.22], [-4.33, 10.15, 39.95], [-6.27, 7.4, 39.66], [-1.52, 8.16, 39.4], [0.67, 6.62, 39.39], [-4.27, 5.97, 38.04], [-0.48, 3.31, 38.04], [-4.32, 10.16, 38.04], [-0.42, 7.4, 38.04], [-1.56, 5.86, 38.04], [-3.19, 3.42, 38.04], [1.59, 4.34, 38.04], [-6.34, 4.94, 38.04], [-0.74, 1.0, 38.05], [-4.01, 8.28, 38.04], [0.67, 6.63, 36.69], [-1.52, 8.17, 36.69], [-6.28, 7.4, 36.41], [-4.32, 10.16, 36.13], [-3.47, 5.4, 35.86], [-1.28, 3.86, 35.86], [-2.31, 8.73, 34.51], [1.47, 6.07, 34.5], [-6.28, 7.4, 34.51], [-2.38, 4.64, 34.51], [-3.51, 3.1, 34.5], [-1.24, 6.18, 34.51], [-0.36, 1.58, 34.5], [-4.39, 7.7, 34.51], [1.21, 3.75, 34.51], [-5.96, 5.52, 34.5], [-1.28, 3.87, 33.15], [-3.47, 5.41, 33.15], [-4.33, 10.15, 32.88], [-6.27, 7.4, 32.6], [-1.52, 8.16, 32.33], [0.67, 6.62, 32.33], [-4.12, 5.86, 30.76], [-0.62, 3.38, 30.88], [-4.37, 10.19, 31.01], [-0.42, 7.39, 30.97], [-1.53, 5.84, 31.03], [-3.19, 3.43, 30.96], [1.56, 4.32, 31.02], [-6.4, 5.01, 30.92], [-0.84, 1.02, 31.13], [-4.06, 8.32, 30.82], [0.61, 6.6, 29.58], [-1.49, 8.26, 29.65], [0.98, 1.94, 29.36], [3.3, 4.87, 29.11], [-2.79, 6.15, 28.67], [-0.97, 4.25, 28.58], [-2.12, 8.65, 27.37], [1.65, 5.23, 27.41], [-6.27, 7.05, 27.62], [-2.15, 4.95, 27.26], [-3.45, 3.68, 27.74], [-0.62, 6.15, 26.82], [0.22, 0.3, 26.95], [-4.74, 8.12, 27.71], [0.34, 2.86, 27.04], [-5.4, 5.52, 28.3], [1.95, 6.87, 25.54], [-3.2, 6.3, 26.28], [-5.75, 6.88, 25.68]], "largest_force_eV_per_A": 0.021}, "notes_on_the_results": {"warnings": ["SrTiO₃'s bare levels, and so the dipole, are those of its partly filled plane, and may be far from a real surface's. So may the line-up, where the crystals hardly bond.", "AgTaF₆'s bare levels, and so the dipole, are those of its partly filled plane, and may be far from a real surface's. So may the line-up, where the crystals hardly bond.", "The joined cell has rearranged, moving an atom of F in AgTaF₆ by 2.7 Å, and another search could end elsewhere.", "The crystals have begun to react or mix, and the values include that. These atoms have lost at least half of their shortest bonds to their own crystal, and are bonded to the other: 1 F of AgTaF₆ (from Ta to Ti)."]}, "run_times": ["structure search with the learned potential PET-MAD and D3 (201 atoms): 808 s on 16 vCPUs (AMD EPYC).", "r²SCAN+rVV10 potentials and edges of a bulk crystal in our DFT code, 2 runs (5 to 16 atoms): 4 to 7 s each on 16 vCPUs (AMD EPYC).", "HSE06 band edges of a bulk crystal in our DFT code, 2 runs (5 to 16 atoms): 5 to 9 s each on 16 vCPUs (AMD EPYC, Intel Xeon).", "r²SCAN+rVV10 relaxation of a slab in our DFT code, 3 runs (96 to 201 atoms): 110 to 2,852 s each on 16 vCPUs (Intel Xeon).", "r²SCAN+rVV10 single point of a slab in our DFT code, 3 runs (96 to 201 atoms): 54 to 326 s each on 16 vCPUs (Intel Xeon)."]}